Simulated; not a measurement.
{"material": "R32 Ni₃S₂(10-11) on I-42m Cu₂CdSnTe₄(001)", "family": "metals on semiconductors and insulators", "design": {"substrate": "Cu2CdSnTe4", "film": "Ni3S2", "fit": 1}, "method": "One abrupt interface between two stoichiometric slabs in vacuum, at 0 K, with the film strained to the substrate. Indices are on the axes of each space group's standard setting. Each crystal was relaxed beforehand in r²SCAN+rVV10 in VASP. The learned potential PET-MAD ranked its faces and endings, and with D3 chose the arrangement, and but for magnetic metals and some other magnets set the film's thinning and inner displacements and each slab's far face, which DFT holds as they are. r²SCAN+rVV10 in our DFT code (PAW, 480 eV, dipole correction) relaxed up to 6 Å on each side of the interface, and the same atoms of each slab alone, for up to three pairs of endings. The values are those of the pair with the highest work of separation less the cost of its two cuts, which is the potential's less what the bare slabs gain in DFT. Band edges are those of the unstrained bulk crystals in HSE06, plus any spin–orbit shift from r²SCAN in VASP, lined up by the atoms' potentials in each slab's middle, and followed to the interface along any field there.", "check_against_measurements": {"summary": "The barriers were compared with published measurements on 249 pairs, whatever face was measured and with a pair's two barriers related by its measured gap, and were 0.45 eV off for electrons and 0.53 for holes (root mean square), with the largest misses on wide gaps. Their differences between two substrates under one metal beat predicting none, though for electrons only narrowly without the gaps of over 5 eV, but those between two metals on one substrate didn't: they were 0.44 eV off against 0.38, though 70% of those measured at 0.2 eV or more had the right sign. The works were compared with those of 62 pairs, mostly from liquid drops on ceramics or glass and then raised by 28% (the median by which the solid metals' calculated surface energies exceed their liquids' measured surface tensions), and were 0.76 J/m² too high on average, most of all on nitrides, SiC and diamond, and their differences were worse than predicting none (1.04 against 0.54 J/m²). The dipole is unchecked. Where two metals' barriers were calculated to differ by 0.65 eV or more, the measured difference was typically a third of that, so a ranking of metals is the calculation's, and may not hold in real contacts. The 25 electron barriers that were calculated at 0.6 eV or less, with 1.5 eV or more for holes, were 0.5 eV too low on average. About a fifth of the library was added after this comparison: most of its magnets, ordered alloys and semimetals, every crystal of over 24 atoms, and those with Pr, Nd or a noble gas. Eleven electron barriers with those metals, seven of them Cr's, were then 0.77 eV off, or 0.43 without Cr on BN, which was 2.2 eV too low. Three more were stopped unfinished.", "properties": {"electron barrier": {"bar": "missed, with an error in a change of substrate of 0.63 eV, against a bar of 0.40 and 1.31 for predicting no change", "least_change_taken_as_resolved": "0.65 eV"}, "hole barrier": {"bar": "missed, with an error in a change of substrate of 0.80 eV, against a bar of 0.40 and 1.71 for predicting no change", "least_change_taken_as_resolved": "0.8 eV"}}, "failed": {"a barrier's change between two metals on one substrate": "an error of 0.44 eV, against a bar of 0.40 and 0.38 for predicting no change", "work of separation": "an error in a change of 1.04 J/m², against a bar of 0.45 and 0.54 for predicting no change"}}, "warnings": ["Spin–orbit coupling may close or invert Cu₂CdSnTe₄'s gap, which these edges don't allow for, so they may be out by a few tenths of an eV.", "Nothing tests how far the two crystals would react in time, or whether this interface could be grown. Other faces, endings or oxygen contents can give very different values."], "caution": "Some of these results are doubtful; see the notes after them.", "substrate": {"formula": "Cu2CdSnTe4", "space_group": "I-42m", "lattice_lengths_A": [6.214, 6.214, 12.35], "face": "(001)", "cells_in_the_ending": 1, "outer_planes_before_relaxing": "Cu, Te₂ at 1.3 Å (the cut goes through a plane of Cu₂, and leaves it partly filled, with Cu)", "on_the_relaxed_bare_face": "each element's outermost atom lies at a depth of 0.0 Å for Te, 0.0 Å for Cu, 1.7 Å for Cd and 1.8 Å for Sn", "hse06_gap_eV": 0.51, "r2scan_rvv10_gap_without_spin_orbit_coupling_eV": 0.17, "spin_orbit_coupling_included": true, "bare_ionisation_energy_eV": 4.88, "bare_electron_affinity_eV": 4.37}, "film": {"formula": "Ni3S2", "space_group": "R32", "lattice_lengths_A": [5.659, 5.659, 7.032], "face": "(10-11)", "cells_in_the_ending": 1, "outer_planes_before_relaxing": "NiS, Ni at 1.0 Å, NiS at 2.0 Å", "on_the_relaxed_bare_face": "each element's outermost atom lies at a depth of 0.0 Å for S and 0.2 Å for Ni", "note": "The lattice lengths are the unstrained crystal's, and the bare levels the strained film's.", "bare_work_function_eV": 4.73}, "fit": "5 cells of Ni₃S₂(10-11) on 2 of Cu₂CdSnTe₄(001), with [11-2-3] along [110], in 77.2 Å² and 139 atoms; the film is strained by −1.8% and −2.8% in the plane and +2.5% along its normal", "values": {"electron_barrier_eV": 0.34, "hole_barrier_eV": 0.18, "work_of_separation_J_per_m2": 0.67, "shortest_distance_across_A": 2.33, "interface_dipole_eV": 0.02}, "standard_errors": {"electron_barrier_eV": 0.2, "hole_barrier_eV": 0.2, "interface_dipole_eV": 0.2}, "definitions": {"electron_barrier_eV": "The substrate's conduction edge less the Fermi level.", "hole_barrier_eV": "The Fermi level less the substrate's valence edge.", "work_of_separation_J_per_m2": "The energy to part the interface into two relaxed slabs, with the film still strained.", "shortest_distance_across_A": "The shortest distance between an atom of the substrate and one of the film.", "interface_dipole_eV": "How far joining raises the film's levels against the substrate's, from where a common vacuum level puts them.", "standard_errors": "Rough allowances for tied endings, a field in a slab, charge in r²SCAN's bands or a semimetal's gap on the k-mesh. They aren't statistical, and leave out the method's own error."}, "search": ["the learned potential PET-MAD, with D3's dispersion, relaxed 32 placings, and has a work of separation of 0.83 J/m² for this one", "Cu₂CdSnTe₄ ends, before relaxing and in one cell of its face, in Cu, Te₂ at 1.3 Å (the cut goes through a plane of Cu₂, and leaves it partly filled, with Cu)", "Ni₃S₂ ends, before relaxing and in one cell of its face, in NiS, Ni at 1.0 Å, NiS at 2.0 Å", "Ni₃S₂ is chiral, and the search may have laid it in either hand"], "other_endings": [], "bonding": "shortest distance across 2.33 Å (S–Cu, the film's atom first); contacts within 1.17 times their covalent radii and 0.7 Å of both atoms' shortest: S–Cu 2.6 per nm² at 2.33–2.77 Å, Ni–Te 6.5 per nm² at 2.46–3.02 Å, Ni–Cu 2.6 per nm² at 2.53–2.64 Å", "structure": {"cell_A": [[6.214, 6.214, 0.0], [-6.214, 6.214, 0.0], [0.0, 0.0, 48.0]], "symbols": "Cu Te Te Cd Sn Te Te Cu Cu Te Te Cd Sn Te Te Cu Cu Te Te Cd Sn Te Te Cu Cu Te Te Cd Sn Te Te Cu Cu Te Te Cd Sn Te Te Cu Cu Te Te Cd Sn Te Te Cu Cu Te Te Cd Sn Te Te Cu Cu Te Te Cd Sn Te Te Cu Ni S Ni S Ni Ni S Ni S Ni Ni S Ni S Ni Ni S Ni S Ni Ni S Ni S Ni Ni S Ni S Ni Ni S Ni S Ni Ni S Ni S Ni Ni S Ni S Ni Ni S Ni S Ni Ni S Ni S Ni Ni S Ni S Ni Ni S Ni S Ni Ni S Ni S Ni Ni S Ni S Ni", "substrate_atoms": 64, "positions_from_the_learned_potential_A": [[-3.1, 6.24, 6.57], [-1.33, 7.89, 6.56], [1.37, 4.56, 6.56], [-3.11, 9.31, 8.27], [-0.0, 12.42, 8.34], [-4.66, 7.75, 10.08], [4.66, 4.67, 10.08], [0.0, 3.11, 11.4], [-3.11, 6.21, 11.4], [1.57, 4.65, 12.74], [-1.57, 7.78, 12.74], [0.0, 0.0, 14.49], [3.11, 3.11, 14.49], [4.65, 4.65, 16.24], [1.57, 1.57, 16.24], [-3.11, 6.21, 17.58], [0.0, 3.11, 17.58], [-1.54, 7.75, 18.91], [1.54, 4.67, 18.91], [3.11, 3.11, 20.67], [0.0, 0.0, 20.67], [1.54, 1.54, 22.42], [4.67, 4.67, 22.42], [0.0, 3.11, 23.75], [-3.11, 6.21, 23.75], [1.58, 4.64, 25.18], [-1.59, 7.78, 25.02], [-5.94, 6.43, 26.83], [-2.66, 9.62, 26.89], [4.38, 6.42, 28.72], [-3.84, 7.62, 28.52], [-0.08, 2.16, 28.95], [3.11, 6.24, 6.57], [-1.33, 1.68, 6.56], [1.37, 10.78, 6.56], [3.1, 9.31, 8.27], [-0.0, 6.21, 8.34], [1.55, 7.75, 10.08], [-1.56, 4.67, 10.08], [0.0, 9.32, 11.4], [3.11, 6.21, 11.4], [-4.65, 4.65, 12.74], [-1.57, 1.57, 12.74], [0.0, 6.21, 14.49], [-3.11, 3.11, 14.49], [-1.57, 4.65, 16.24], [1.57, 7.78, 16.24], [3.11, 6.21, 17.58], [-0.0, 9.32, 17.58], [4.67, 7.75, 18.91], [1.54, 10.89, 18.91], [-3.11, 3.11, 20.67], [0.0, 6.21, 20.67], [1.54, 7.75, 22.42], [-1.54, 4.67, 22.42], [0.0, 9.32, 23.75], [3.11, 6.21, 23.75], [-4.65, 4.65, 25.1], [-1.56, 1.57, 25.02], [-0.25, 6.07, 26.83], [2.88, 9.07, 26.86], [-1.59, 4.21, 28.58], [0.58, 8.31, 28.54], [-1.0, 10.27, 28.78], [-0.76, 2.06, 41.3], [-2.2, 3.66, 41.44], [2.18, 9.21, 40.4], [2.77, 7.34, 39.34], [-2.5, 4.5, 39.29], [-0.61, 2.1, 37.31], [-2.17, 3.64, 37.29], [2.21, 9.24, 36.26], [2.81, 7.4, 35.23], [-2.47, 4.6, 35.21], [-0.58, 2.16, 33.21], [-2.14, 3.73, 33.18], [2.25, 9.33, 32.12], [2.88, 7.44, 31.29], [5.0, 7.16, 31.09], [1.72, 7.04, 41.3], [0.29, 8.63, 41.44], [-1.55, 7.96, 40.4], [-0.96, 6.1, 39.34], [-0.02, 9.47, 39.29], [1.87, 7.07, 37.31], [0.31, 8.61, 37.29], [-1.52, 7.99, 36.26], [-0.92, 6.16, 35.24], [0.01, 9.59, 35.22], [1.85, 7.15, 33.18], [0.34, 8.73, 33.2], [-1.44, 8.06, 32.08], [-0.81, 6.16, 31.22], [0.84, 7.44, 30.82], [-2.01, 5.79, 41.3], [-3.44, 7.38, 41.44], [-5.28, 6.72, 40.4], [-4.68, 4.85, 39.34], [-3.75, 8.23, 39.29], [-1.86, 5.83, 37.31], [-3.41, 7.37, 37.29], [-5.24, 6.75, 36.26], [-4.64, 4.92, 35.23], [-3.71, 8.32, 35.21], [-1.8, 5.9, 33.19], [-3.35, 7.45, 33.16], [-5.19, 6.82, 32.13], [-4.59, 4.98, 31.11], [-2.39, 4.7, 31.03], [0.48, 10.76, 41.3], [5.26, 6.14, 41.44], [3.42, 5.48, 40.4], [-2.2, 9.82, 39.34], [4.95, 6.98, 39.29], [0.63, 10.8, 37.31], [5.28, 6.13, 37.29], [3.46, 5.51, 36.26], [-2.16, 9.88, 35.23], [4.98, 7.08, 35.21], [0.68, 10.88, 33.19], [5.32, 6.2, 33.18], [3.45, 5.55, 32.16], [-2.15, 9.94, 31.08], [0.02, 9.76, 31.05], [2.96, 3.31, 41.3], [1.53, 4.9, 41.44], [-0.31, 4.24, 40.4], [0.29, 2.37, 39.34], [1.22, 5.74, 39.29], [3.12, 3.34, 37.31], [1.56, 4.88, 37.29], [-0.27, 4.27, 36.26], [0.33, 2.42, 35.24], [1.26, 5.84, 35.23], [3.17, 3.38, 33.18], [1.63, 4.93, 33.26], [-0.19, 4.35, 32.2], [0.37, 2.49, 31.22], [-3.69, 8.4, 31.03]], "relaxed_positions_A": [[-3.1, 6.24, 6.57], [-1.33, 7.89, 6.56], [1.37, 4.56, 6.56], [-3.11, 9.31, 8.27], [-0.0, 12.42, 8.34], [-4.66, 7.75, 10.08], [4.66, 4.67, 10.08], [0.0, 3.11, 11.4], [-3.11, 6.21, 11.4], [1.57, 4.65, 12.74], [-1.57, 7.78, 12.74], [0.0, 0.0, 14.49], [3.11, 3.11, 14.49], [4.65, 4.65, 16.24], [1.57, 1.57, 16.24], [-3.11, 6.21, 17.58], [0.0, 3.11, 17.58], [-1.54, 7.75, 18.91], [1.54, 4.67, 18.91], [3.11, 3.11, 20.67], [0.0, 0.0, 20.67], [1.54, 1.54, 22.42], [4.67, 4.67, 22.42], [0.0, 3.11, 23.75], [-3.11, 6.21, 23.75], [1.61, 4.62, 25.2], [-1.58, 7.77, 25.02], [-5.93, 6.5, 26.81], [-2.66, 9.58, 26.91], [4.45, 6.32, 28.76], [-3.83, 7.59, 28.56], [-0.08, 2.12, 29.0], [3.11, 6.24, 6.57], [-1.33, 1.68, 6.56], [1.37, 10.78, 6.56], [3.1, 9.31, 8.27], [-0.0, 6.21, 8.34], [1.55, 7.75, 10.08], [-1.56, 4.67, 10.08], [0.0, 9.32, 11.4], [3.11, 6.21, 11.4], [-4.65, 4.65, 12.74], [-1.57, 1.57, 12.74], [0.0, 6.21, 14.49], [-3.11, 3.11, 14.49], [-1.57, 4.65, 16.24], [1.57, 7.78, 16.24], [3.11, 6.21, 17.58], [0.0, 9.32, 17.58], [4.67, 7.75, 18.91], [1.54, 10.89, 18.91], [-3.11, 3.11, 20.67], [0.0, 6.21, 20.67], [1.54, 7.75, 22.42], [-1.54, 4.67, 22.42], [0.0, 9.32, 23.75], [3.11, 6.21, 23.75], [-4.67, 4.68, 25.09], [-1.58, 1.58, 25.02], [-0.26, 6.03, 26.81], [2.89, 9.13, 26.84], [-1.57, 4.19, 28.61], [0.64, 8.24, 28.48], [-0.85, 10.23, 28.68], [-0.75, 2.08, 41.31], [-2.18, 3.68, 41.44], [2.19, 9.23, 40.4], [2.79, 7.36, 39.34], [-2.49, 4.52, 39.3], [-0.6, 2.12, 37.32], [-2.16, 3.66, 37.29], [2.23, 9.26, 36.27], [2.82, 7.42, 35.24], [-2.46, 4.63, 35.21], [-0.59, 2.16, 33.24], [-2.14, 3.74, 33.18], [2.24, 9.34, 32.12], [2.89, 7.45, 31.29], [5.02, 7.19, 31.1], [1.74, 7.06, 41.31], [0.3, 8.65, 41.44], [-1.54, 7.98, 40.4], [-0.94, 6.12, 39.34], [-0.0, 9.49, 39.3], [1.89, 7.09, 37.32], [0.33, 8.63, 37.29], [-1.5, 8.01, 36.27], [-0.9, 6.18, 35.25], [0.03, 9.6, 35.23], [1.87, 7.16, 33.2], [0.33, 8.72, 33.21], [-1.44, 8.07, 32.08], [-0.8, 6.15, 31.22], [0.83, 7.45, 30.81], [-1.99, 5.81, 41.31], [-3.43, 7.4, 41.44], [-5.26, 6.74, 40.4], [-4.67, 4.87, 39.34], [-3.73, 8.25, 39.3], [-1.84, 5.85, 37.32], [-3.4, 7.39, 37.29], [-5.23, 6.77, 36.27], [-4.63, 4.93, 35.24], [-3.7, 8.34, 35.2], [-1.79, 5.91, 33.22], [-3.34, 7.45, 33.16], [-5.19, 6.81, 32.15], [-4.6, 4.98, 31.1], [-2.41, 4.71, 31.05], [0.49, 10.78, 41.31], [5.27, 6.16, 41.44], [3.44, 5.5, 40.4], [-2.18, 9.84, 39.34], [4.97, 7.0, 39.3], [0.64, 10.82, 37.32], [5.3, 6.15, 37.29], [3.47, 5.53, 36.27], [-2.14, 9.9, 35.25], [4.99, 7.1, 35.22], [0.67, 10.88, 33.21], [5.33, 6.2, 33.2], [3.48, 5.57, 32.18], [-2.17, 9.94, 31.09], [0.0, 9.77, 31.01], [2.98, 3.33, 41.31], [1.54, 4.92, 41.44], [-0.29, 4.26, 40.4], [0.3, 2.39, 39.34], [1.24, 5.76, 39.3], [3.13, 3.36, 37.32], [1.57, 4.9, 37.29], [-0.26, 4.29, 36.27], [0.34, 2.44, 35.24], [1.27, 5.86, 35.23], [3.19, 3.39, 33.21], [1.63, 4.95, 33.25], [-0.2, 4.35, 32.23], [0.38, 2.51, 31.25], [-3.69, 8.41, 31.07]], "largest_force_eV_per_A": 0.027}, "notes_on_the_results": {"known_limit": "Against measurements of liquid metals on crystals with a gap, this method's works of separation did worse than predicting no change. They are those of ideal, clean faces, and can be many times the measured ones, above all on diamond, SiC and nitrides. Our DFT code often warns that a k-mesh, which is shifted off Γ, lacks the crystal's symmetry. For 107 bulk crystals with that warning, the HSE06 gaps were within 0.1 eV of VASP's. Its effect on the slabs is untested. ", "warnings": ["Cu₂CdSnTe₄'s bare levels, and so the dipole, are those of its partly filled plane, and may be far from a real surface's. So may the line-up, where the crystals hardly bond.", "The Fermi level has reached r²SCAN's own valence band, whose carriers hold it back, so the barriers are less sure. The edges are read just behind the relaxed atoms.", "The joined cell has rearranged, moving an atom of Cu in Cu₂CdSnTe₄ by 1.8 Å and an atom of Ni in Ni₃S₂ by 1.6 Å, and another search could end elsewhere.", "Alone, the slab of Cu₂CdSnTe₄ has rearranged, moving an atom of Cu by 1.3 Å. Its bare levels are that slab's, and the work is measured against it."]}, "run_times": ["structure search with the learned potential PET-MAD and D3 (139 atoms): 337 s on 16 vCPUs (AMD EPYC).", "r²SCAN+rVV10 potentials and edges of a bulk crystal in our DFT code (8 atoms): 8 s on 16 vCPUs (AMD EPYC).", "HSE06 band edges of a bulk crystal in our DFT code (8 atoms): 22 s on 16 vCPUs (Intel Xeon).", "r²SCAN+rVV10 relaxation of a slab in our DFT code, 3 runs (64 to 139 atoms): 38 to 390 s each on 16 vCPUs (AMD EPYC, Intel Xeon).", "r²SCAN+rVV10 single point of a slab in our DFT code, 3 runs (64 to 139 atoms): 56 to 614 s each on 16 vCPUs (AMD EPYC)."]}